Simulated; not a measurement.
{"series": "Single impacts of Ar at 25 eV on Mo(110), along the normal, aimed at a point 0.1 Å from the middle of the widest gap between the top atoms", "what_changes": "the surface's ending or coverage, and with it the atoms at the aim", "about": "These values are gathered from the members' own records, and the series may have further members that aren't given here. A pair of members is compared in the methods that have both. The methods disagree on it if two put it in opposite orders, each by more than any stated margin, and it's otherwise too close to tell if one is within that margin. Signs are counted likewise. A percentage is null where the mean size is within the margin. Agreement between methods doesn't show that they're right.", "quantities": [{"quantity": "the share of its energy that the projectile takes away, in %", "methods_and_checks": [{"for": ["Mo(110), with half a layer of O in threefold hollows (2×1)"], "about": "Each value is from one trajectory of a neutral atom into a slab at rest, by Born–Oppenheimer dynamics in VASP in the functional that is named. It hasn't been checked against measurements. The periodic cells are small, which can change what leaves and the damage. Such cells were tested against much larger ones with Ar, on a learned potential. Where either cell lost an atom off its top, both lost as many in about 70%. The counts of broken bonds differed by 28% of their mean. Bonds are judged by distance."}, {"for": ["bare Mo(110)"], "about": "Each value is from one trajectory of a neutral atom into a slab at rest, by Born–Oppenheimer dynamics in VASP in the functional that is named. In r²SCAN this method passed our check against measured scattering and trapping of noble gases on Pt and W, which doesn't test damage or sputtering. The periodic cells are small, which can change what leaves and the damage. Such cells were tested against much larger ones with Ar, on a learned potential. Where either cell lost an atom off its top, both lost as many in about 70%. The counts of broken bonds differed by 28% of their mean. Bonds are judged by distance."}], "members": [{"member": "Mo(110), with half a layer of O in threefold hollows (2×1)", "note": "In r²SCAN: The Ar is reflected, and keeps 2.63 eV (10.5% of its energy). Nothing else leaves within 371 fs. No bond is left broken or new.", "r²SCAN": 10.5}, {"member": "bare Mo(110)", "note": "In r²SCAN: The Ar is reflected, and keeps 2.44 eV (9.8% of its energy). Nothing else leaves within 502 fs. No bond is left broken or new.", "r²SCAN": 9.8}]}, {"quantity": "the projectile's greatest depth beneath the top layer of Mo atoms, in Å", "methods_and_checks": [{"for": ["Mo(110), with half a layer of O in threefold hollows (2×1)"], "about": "Each value is from one trajectory of a neutral atom into a slab at rest, by Born–Oppenheimer dynamics in VASP in the functional that is named. It hasn't been checked against measurements. That layer's height is the one above which the slab at rest has about one such atom per 30 Å²."}, {"for": ["bare Mo(110)"], "about": "Each value is from one trajectory of a neutral atom into a slab at rest, by Born–Oppenheimer dynamics in VASP in the functional that is named. In r²SCAN this method passed our check against measured scattering and trapping of noble gases on Pt and W, which doesn't test damage or sputtering. That layer's height is the one above which the slab at rest has about one such atom per 30 Å²."}], "members": [{"member": "Mo(110), with half a layer of O in threefold hollows (2×1)", "note": "Its highest Mo, which is bonded to 10 Mo and 2 O, lies 0.0 Å above that layer, and its highest atom of any kind 1.1 Å.", "r²SCAN": -0.12}, {"member": "bare Mo(110)", "note": "Its highest Mo, which is bonded to 10 Mo, lies 0.0 Å above that layer, and its highest atom of any kind 0.0 Å.", "r²SCAN": 0.1}]}, {"quantity": "the greatest kinetic energy of any of the slab's atoms, in eV", "methods_and_checks": [{"for": ["Mo(110), with half a layer of O in threefold hollows (2×1)"], "about": "Each value is from one trajectory of a neutral atom into a slab at rest, by Born–Oppenheimer dynamics in VASP in the functional that is named. It hasn't been checked against measurements."}, {"for": ["bare Mo(110)"], "about": "Each value is from one trajectory of a neutral atom into a slab at rest, by Born–Oppenheimer dynamics in VASP in the functional that is named. In r²SCAN this method passed our check against measured scattering and trapping of noble gases on Pt and W, which doesn't test damage or sputtering."}], "members": [{"member": "Mo(110), with half a layer of O in threefold hollows (2×1)", "r²SCAN": 4.79}, {"member": "bare Mo(110)", "r²SCAN": 5.41}]}, {"quantity": "the potential energy at the step with the greatest force on the projectile, in eV", "methods_and_checks": ["Single points in VASP on structures from one r²SCAN trajectory for each member, counted from the slab at rest and the projectile far away. All the methods share those structures, and what an impact leaves is partly chance, so their agreement doesn't make a jump between members a trend. No such energy has been checked against a measurement."], "members": [{"member": "Mo(110), with half a layer of O in threefold hollows (2×1)", "r²SCAN": 14.06, "r²SCAN+rVV10": 13.83, "PBEsol": 12.9, "RPBE": 14.8}, {"member": "bare Mo(110)", "r²SCAN": 13.84, "r²SCAN+rVV10": 13.62, "PBEsol": 12.65, "RPBE": 14.65}], "agreement": {"margin": 0.2, "all methods": {"on_each_member's_sign": {"agree": 2, "disagree": 0}, "on_each_pair's_order": {"agree": 0, "disagree": 0, "too_close_to_tell": 1}}, "r²SCAN+rVV10 against r²SCAN": {"on_each_member's_sign": {"agree": 2, "disagree": 0}, "on_each_pair's_order": {"agree": 1, "disagree": 0}, "mean_difference": -0.225, "mean_absolute_difference_as_percent_of_the_mean_size": 1.6, "mean_absolute_difference_in_changes_between_members_as_percent_of_their_mean_size": 4.5}, "PBEsol against r²SCAN": {"on_each_member's_sign": {"agree": 2, "disagree": 0}, "on_each_pair's_order": {"agree": 1, "disagree": 0}, "mean_difference": -1.17, "mean_absolute_difference_as_percent_of_the_mean_size": 8.4, "mean_absolute_difference_in_changes_between_members_as_percent_of_their_mean_size": 13.6}, "RPBE against r²SCAN": {"on_each_member's_sign": {"agree": 2, "disagree": 0}, "on_each_pair's_order": {"agree": 0, "disagree": 0, "too_close_to_tell": 1}, "mean_difference": 0.775, "mean_absolute_difference_as_percent_of_the_mean_size": 5.6, "mean_absolute_difference_in_changes_between_members_as_percent_of_their_mean_size": 31.8}}}]}